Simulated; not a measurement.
{"title": "Ordered monolayers of R–SH (R = dodecyl) on bare monoclinic HfO₂(001)", "method": "Plane-wave PAW DFT in VASP 6.6.1, at 0 K with no vibrations. rev-vdW-DF2 relaxed the structures, and r²SCAN+rVV10, optB88-vdW and BEEF-vdW are single points on those. The three vdW-DFs use VASP's recommended PAW datasets at 500 eV, and r²SCAN+rVV10 harder ones at 600 eV. The single points have real-space projectors, a dipole correction and on a metal a finer mesh of k-points than the relaxations. Smearing is Gaussian, of 0.15 eV on a metal and otherwise 0.03, and energies are extrapolated to none. At each density, rigid molecules with extended chains were packed from random starts, the learned potential PET-MAD-S with D3 relaxed and varied the best of those, and DFT relaxed the lowest few. The free molecule is the lowest of up to four conformers, with its chain extended. A second search on the potential began from the lowest arrangements of the heads and their protons that it had found with ethyl tails.", "known_errors": "This kind of calculation missed our marks against measured monolayers, each of which was compared at its measured density, or else at the one with the lowest energy per molecule. For 33 layers the change of work function was off by 0.5 to 0.6 eV (69 to 87%, by the functional), mostly too negative, which is about as poor as guessing one value. Only 8 of those were measured from a clean face, and there rev-vdW-DF2 was off by 0.4 eV (56%). The tilts of 22 were off by 23° (109%), mostly too large. The thicknesses of 13 were off by 18%, and the densities of 18 by 19%, both mostly too small. The energies are unchecked. A second, harder search of 55 random layers found a packing over 0.1 eV lower for 3 of them, by up to 0.3 eV (16%). It moved their changes of work function, which depend strongly on the packing, by about 0.14 eV (12%) on average, and by up to 1.6 eV. Finer k-points moved 16 layers' energies by at most 0.02 eV (0.3% on average). The layer is a perfect crystal with at most three molecules in its cell, on a flat face. So small a cell can space the heads unevenly, which overstates a layer's crowding. A real layer has disordered chains, domains and pinholes, and may rebuild the face, as thiolates do on Cu, Ag and Au by binding adatoms. The search started from the stated form of the head, with acidic protons free to move, so another form may be lower. No barrier to forming the layer, or to its falling apart, was calculated. The energies leave out the entropy that a gas loses on binding, and any solvent, so they don't by themselves say which density forms. ", "face": {"name": "bare monoclinic HfO₂(001)", "made": "The slab was cut from the bulk crystal, with 4 trilayers, of which the lowest is held. Its back is bare and relaxed. It keeps the lattice constants of r²SCAN+rVV10, and was relaxed again in each layer's own cell.", "reference": "In some cells the clean face takes another form, which in rev-vdW-DF2 lowers its energy by 0.26 eV per nm², and changes its work function by +0.32 eV. The energies and changes of work function all count from that form, whose gain per area and vacuum level are from runs in one such cell."}, "molecule": {"formula": "C₁₂H₂₆S", "smiles": "SCCCCCCCCCCCC", "R": "dodecyl"}, "equation": "R–SH → RS* + H*", "notation": "* marks what is on the face, and a negative energy is downhill from the clean face and the gas. The H* is on one of the face's anions. A tilt is from the face's normal, and the thickness runs from the clean face's highest atom to each molecule's highest, both other than H, and is averaged over the cell's molecules. The change of work function is that of the vacuum level over the face, against that under the slab. It leaves out band bending.", "layers": [{"molecules_per_nm²": 3.79, "area_per_molecule_Å²": 26.4, "molecules_in_the_cell": 1, "k_points": "3×3", "energy_of_the_equation_per_molecule_eV": {"rev-vdW-DF2": -2.41, "r²SCAN+rVV10": -2.66, "optB88-vdW": -2.86, "BEEF-vdW": -1.67}, "energy_per_area_in_rev-vdW-DF2_eV_per_nm²": -9.1, "change_of_work_function_eV": {"rev-vdW-DF2": -1.55, "r²SCAN+rVV10": -1.53, "optB88-vdW": -1.54, "BEEF-vdW": -1.48}, "tilt_of_each_tail_degrees": [49], "thickness_Å": 11.3, "gauche_bonds_within_the_cell's_tails": 0, "each_molecule's_bonds_to_the_face_Å": ["S–Hf 2.60, S–Hf 2.98"], "packings_relaxed_with_the_potential": 174, "DFT's_other_packings_above_it_eV_per_molecule": [0.05, 0.18]}, {"molecules_per_nm²": 2.53, "area_per_molecule_Å²": 39.6, "molecules_in_the_cell": 2, "k_points": "2×3", "energy_of_the_equation_per_molecule_eV": {"rev-vdW-DF2": -2.36, "r²SCAN+rVV10": -2.58, "optB88-vdW": -2.81, "BEEF-vdW": -1.85}, "energy_per_area_in_rev-vdW-DF2_eV_per_nm²": -6.0, "change_of_work_function_eV": {"rev-vdW-DF2": -1.08, "r²SCAN+rVV10": -1.07, "optB88-vdW": -1.07, "BEEF-vdW": -1.02}, "tilt_of_each_tail_degrees": [64, 64], "thickness_Å": 8.4, "gauche_bonds_within_the_cell's_tails": 0, "each_molecule's_bonds_to_the_face_Å": ["S–Hf 2.56", "S–Hf 2.61, S–Hf 2.78"], "packings_relaxed_with_the_potential": 421, "DFT's_other_packings_above_it_eV_per_molecule": [0.01, 0.03], "notes_on_the_results": {"doubts": ["One of the face's O has moved by 1.6 Å under the layer, and the values include that change of the face."]}}], "between_the_densities": {"molecules_per_nm²_with_the_lowest_energy_per_molecule": {"rev-vdW-DF2": 3.79, "r²SCAN+rVV10": 3.79, "optB88-vdW": 3.79, "BEEF-vdW": 2.53}, "one_density_is_within_0.05_eV_of_the_lowest_in_every_method": false, "energy_of_each_added_molecule_eV": {"from 2.53 to 3.79 per nm²": {"rev-vdW-DF2": -2.5, "r²SCAN+rVV10": -2.8, "optB88-vdW": -3.0, "BEEF-vdW": -1.3}}, "note": "An added molecule's energy is a small difference between two layers, which magnifies their errors several times."}, "structure_of_one_layer": {"molecules_per_nm²": 3.79, "cell_Å": [[5.089, 0.0, 0.0], [0.0, 5.184, 0.0], [0.0, 0.0, 48.0]], "atoms_Å": ["O 4.04 3.69 1.00 held", "O 1.29 1.03 1.26 held", "Hf 2.81 4.95 1.89 held", "Hf 0.11 2.40 2.10 held", "O 1.55 3.67 2.67 held", "O 3.63 1.30 3.00 held", "O 3.94 3.97 3.57", "O 0.85 1.62 4.02", "Hf 2.48 2.81 4.46", "Hf 4.74 0.22 4.83", "O 1.27 4.22 5.25", "O 3.16 1.30 5.75", "O 3.62 3.83 6.15", "O 0.40 0.92 6.73", "Hf 2.08 4.96 7.08", "Hf 4.30 2.37 7.50", "O 0.89 3.50 7.84", "O 2.77 1.25 8.40", "O 3.21 3.91 8.78", "O -0.03 1.73 9.43", "Hf 1.60 2.90 9.76", "Hf 3.94 0.16 10.04", "O 0.52 4.37 10.44", "O 2.46 1.38 10.95", "S 3.03 4.05 12.10", "C 4.37 2.98 12.73", "C 3.98 2.15 13.95", "C 5.17 1.32 14.42", "C 4.85 0.39 15.60", "C 6.08 -0.38 16.08", "C 5.79 -1.34 17.24", "C 7.04 -2.05 17.75", "C 6.77 -3.01 18.91", "C 8.04 -3.69 19.42", "C 7.81 -4.66 20.57", "C 9.09 -5.30 21.09", "C 8.86 -6.29 22.24", "H 5.24 3.62 12.96", "H 4.69 2.30 11.91", "H 3.14 1.48 13.72", "H 3.64 2.82 14.76", "H 5.54 0.70 13.58", "H 6.00 1.99 14.70", "H 4.43 0.98 16.43", "H 4.06 -0.32 15.30", "H 6.52 -0.94 15.24", "H 6.86 0.35 16.40", "H 5.04 -2.08 16.92", "H 5.32 -0.77 18.07", "H 7.78 -1.30 18.07", "H 7.51 -2.60 16.91", "H 6.29 -2.47 19.74", "H 6.05 -3.78 18.59", "H 8.77 -2.92 19.73", "H 8.53 -4.24 18.58", "H 7.10 -5.45 20.25", "H 7.30 -4.13 21.41", "H 9.79 -4.51 21.42", "H 9.60 -5.82 20.25", "H 8.18 -7.10 21.93", "H 8.39 -5.78 23.10", "H 9.80 -6.74 22.58", "H 2.33 1.31 11.91"]}, "run_times": ["rev-vdW-DF2 relaxation of a molecule in VASP, with the learned potential PET-MAD-S choosing the steps, 2 runs (39 atoms): 254 to 431 s each on 32 vCPUs (AMD EPYC).", "single points of a molecule in VASP, in rev-vdW-DF2, optB88-vdW, BEEF-vdW (39 atoms): 370 s on 32 vCPUs (AMD EPYC).", "single points of a molecule in VASP, in r²SCAN+rVV10 (39 atoms): 375 s on 32 vCPUs (AMD EPYC).", "search over packings with the learned potential PET-MAD-S and D3, 6 runs (33 to 63 atoms): 91 to 244 s each on 16 vCPUs (AMD EPYC, Intel Xeon).", "rev-vdW-DF2 relaxation in VASP, with the learned potential PET-MAD-S choosing the steps, 8 runs (63 to 150 atoms): 300 to 1,759 s each on 32 vCPUs (AMD EPYC).", "rev-vdW-DF2 relaxation in VASP, with the learned potential PET-MAD-S choosing the steps, 2 runs (24 atoms): 178 to 270 s each on 16 vCPUs (AMD EPYC, Intel Xeon).", "single points in VASP, in rev-vdW-DF2, optB88-vdW, BEEF-vdW, 3 runs (63 to 150 atoms): 260 to 1,486 s each on 32 vCPUs (AMD EPYC).", "single points in VASP, in r²SCAN+rVV10, 4 runs (24 to 150 atoms): 299 to 2,870 s each on 32 vCPUs (AMD EPYC).", "single points in VASP, in rev-vdW-DF2, with spin, 2 runs (63 to 150 atoms): 223 to 940 s each on 32 vCPUs (AMD EPYC).", "single points in VASP, in rev-vdW-DF2, optB88-vdW, BEEF-vdW (24 atoms): 341 s on 16 vCPUs (AMD EPYC).", "search over packings with the learned potential PET-MAD-S and D3, 6 runs (90 to 150 atoms): 448 to 1,174 s each on 32 vCPUs (AMD EPYC, Intel Xeon)."]}